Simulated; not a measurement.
{"material": "amorphous Si₈₇Sc₁₃ oxynitride with 23% N", "family": "silicate, aluminate and oxynitride glasses", "design": {"Al": 0, "Mg": 0, "Sr": 0, "La": 0, "Y": 0, "Sc": 13, "Ta": 0, "Ti": 0, "nitrogen": 23}, "nominal_atomic_percent": {"Si": 31.8, "Sc": 4.75, "O": 48.85, "N": 14.59}, "method": "One small cell of this glass, which a learned potential quenched from the melt. r²SCAN in the DFT code relaxed the atoms without spin, in a cell whose volume the potential had set, and HSE06 was run on the result. A gap lies between a cell's highest filled and lowest empty levels at Γ, so tail and defect states count. The formation energy is from the elements' crystals and O₂ and N₂ molecules, with no correction. The quench is many orders of magnitude faster than any real melt's, and the glass has no hydrogen or pores, so a deposited film may be denser or lighter. This composition may crystallise, unmix or lose nitrogen when it is really melted.", "check_against_measurements": "None of these values has been checked against measurements.", "atoms_in_the_cell": {"N": 12, "O": 40, "Sc": 4, "Si": 26}, "shows_crystalline_order": false, "formation_energy_ev_per_atom": -2.5, "r2scan_gap_ev": 3.22, "hse06_gap_ev": 4.329, "relaxation": {"converged": true, "steps": 6, "energy_change_ev": -0.135, "largest_force_left_ev_per_angstrom": 0.044}, "structure_from_the_learned_potential": {"cubic_cell_side_angstrom": 10.283, "positions_angstrom": {"N": [[3.495, 8.439, 2.861], [5.523, 6.882, 6.745], [1.632, 3.214, 8.076], [7.958, 8.252, 5.673], [5.532, 7.709, 4.057], [6.113, 8.529, 1.252], [7.229, 5.673, 4.848], [2.144, 3.299, 5.468], [1.42, 3.042, 2.043], [4.038, 2.519, 3.362], [8.018, 1.337, 7.443], [4.589, 4.626, 5.379]], "O": [[10.088, 6.353, 5.973], [8.438, 1.032, 4.549], [6.973, 7.613, 9.057], [5.63, 0.095, 7.57], [0.452, 5.024, 9.53], [5.269, 5.775, 9.256], [9.099, 3.948, 1.892], [6.599, 1.179, 2.709], [3.315, 1.219, 6.85], [4.647, 6.305, 1.615], [3.696, 1.901, 0.721], [6.118, 1.723, 9.591], [1.21, 5.815, 1.641], [0.287, 4.761, 3.91], [1.854, 7.203, 9.71], [3.152, 5.454, 7.501], [5.304, 3.874, 0.704], [2.266, 0.55, 2.495], [3.157, 7.087, 5.42], [6.766, 3.677, 6.745], [2.995, 4.924, 10.087], [9.247, 3.736, 7.915], [9.02, 3.403, 5.506], [2.004, 9.228, 8.148], [6.558, 3.341, 4.076], [8.48, 9.471, 2.775], [0.785, 1.04, 6.474], [2.78, 9.335, 0.43], [7.568, 9.933, 9.566], [4.234, 3.156, 8.701], [2.827, 4.875, 3.408], [10.147, 2.507, 10.144], [9.299, 1.416, 2.056], [3.878, 9.488, 5.549], [5.503, 1.237, 5.193], [9.414, 7.214, 3.486], [8.769, 7.966, 0.787], [4.244, 8.08, 8.847], [0.155, 8.891, 5.418], [0.753, 8.731, 2.072]], "Sc": [[0.407, 4.503, 5.924], [1.795, 9.587, 6.328], [8.854, 10.218, 6.052], [8.554, 4.529, 3.713]], "Si": [[0.174, 3.525, 8.955], [6.655, 7.211, 5.318], [2.758, 8.503, 9.347], [4.095, 6.014, 6.265], [1.954, 2.161, 6.67], [6.274, 4.393, 5.356], [3.408, 3.766, 4.454], [9.44, 7.576, 5.143], [5.644, 1.997, 3.747], [4.68, 0.469, 6.329], [8.18, 0.735, 3.01], [2.86, 2.016, 2.14], [6.875, 0.71, 8.547], [1.542, 5.818, 0.092], [5.127, 7.793, 2.299], [10.048, 2.711, 1.489], [5.554, 7.186, 8.449], [3.965, 8.183, 4.476], [4.866, 2.562, 10.095], [4.695, 5.315, 0.381], [8.216, 2.927, 6.884], [1.386, 4.623, 2.754], [3.021, 4.163, 8.474], [7.312, 8.527, 0.128], [2.289, 9.29, 1.977], [9.459, 8.313, 2.236]]}}, "structure_relaxed_by_dft": {"cubic_cell_side_angstrom": 10.283, "positions_angstrom": {"N": [[3.492, 8.449, 2.864], [5.537, 6.858, 6.74], [1.632, 3.244, 8.084], [7.973, 8.267, 5.651], [5.537, 7.707, 4.059], [6.095, 8.475, 1.209], [7.245, 5.669, 4.817], [2.133, 3.305, 5.476], [1.414, 3.038, 2.047], [4.03, 2.513, 3.364], [7.991, 1.362, 7.454], [4.592, 4.622, 5.367]], "O": [[10.105, 6.387, 5.954], [8.431, 0.998, 4.539], [7.005, 7.607, 9.015], [5.614, 0.085, 7.572], [0.45, 5.032, 9.558], [5.287, 5.762, 9.279], [9.135, 3.98, 1.871], [6.586, 1.169, 2.705], [3.296, 1.202, 6.827], [4.599, 6.285, 1.642], [3.672, 1.888, 0.705], [6.093, 1.712, 9.608], [1.232, 5.817, 1.67], [0.262, 4.752, 3.93], [1.883, 7.214, 9.769], [3.163, 5.454, 7.49], [5.284, 3.861, 0.724], [2.271, 0.55, 2.503], [3.157, 7.069, 5.406], [6.762, 3.714, 6.762], [2.989, 4.92, 10.083], [9.271, 3.758, 7.901], [9.013, 3.39, 5.52], [2.026, 9.183, 8.154], [6.557, 3.308, 4.11], [8.441, 9.454, 2.728], [0.777, 1.067, 6.531], [2.836, 9.364, 0.428], [7.551, 9.931, 9.56], [4.233, 3.175, 8.696], [2.816, 4.875, 3.43], [10.132, 2.494, 10.134], [9.285, 1.425, 2.062], [3.85, 9.468, 5.564], [5.491, 1.19, 5.174], [9.469, 7.269, 3.469], [8.783, 7.953, 0.752], [4.281, 8.066, 8.863], [0.175, 8.931, 5.426], [0.751, 8.775, 2.018]], "Sc": [[0.373, 4.547, 5.954], [1.797, 9.623, 6.353], [8.84, 10.227, 6.054], [8.548, 4.459, 3.711]], "Si": [[0.172, 3.539, 8.971], [6.681, 7.207, 5.308], [2.802, 8.493, 9.359], [4.109, 6.011, 6.25], [1.954, 2.178, 6.682], [6.282, 4.404, 5.352], [3.4, 3.757, 4.461], [9.47, 7.614, 5.122], [5.641, 1.982, 3.746], [4.664, 0.451, 6.324], [8.164, 0.712, 2.993], [2.855, 2.014, 2.137], [6.862, 0.713, 8.552], [1.543, 5.827, 0.119], [5.119, 7.791, 2.296], [10.04, 2.713, 1.476], [5.58, 7.155, 8.449], [3.975, 8.176, 4.474], [4.848, 2.566, 10.097], [4.694, 5.318, 0.402], [8.197, 2.944, 6.901], [1.371, 4.616, 2.774], [3.019, 4.188, 8.484], [7.311, 8.501, 0.108], [2.298, 9.297, 1.96], [9.464, 8.332, 2.196]]}}, "run_times": ["a learned potential's quench at 7 K/ps in LAMMPS, 4 melts to a run, 4 runs (397 to 402 atoms): 5,108 to 6,185 s each on 4 vCPUs (AMD EPYC).", "a learned potential's quench of 6 small cells in LAMMPS (82 atoms): 358 s on 4 vCPUs (AMD EPYC).", "r²SCAN relaxation, 6 runs (82 atoms): 38 to 91 s each on 16 vCPUs (AMD EPYC, Intel Xeon).", "r²SCAN single point, 6 runs (82 atoms): 8 to 13 s each on 16 vCPUs (AMD EPYC).", "HSE06 single point, 6 runs (82 atoms): 16 to 39 s each on 16 vCPUs (AMD EPYC, Intel Xeon)."]}